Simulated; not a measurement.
{"property": "local vibrational modes of a defect", "host": "zinc-blende ZnS", "formula": "ZnS", "defect": "S on a site of Zn", "symbol": "S_Zn", "charge": "+2", "space_group_of_the_host": "F-43m", "series": ["Local modes of an atom on a site of Zn in zinc-blende ZnS", "Local modes of S_Zn in zinc-blende ZnS, by charge", "Local modes of S_Zn(+2) across hosts"], "method": "Every value is calculated by DFT, and not measured, in the plane-wave PAW program VASP 6.6.1, and is in the meta-GGA r²SCAN unless it's under another method's name. The cell has 64 sites, on the lattice of r²SCAN in our DFT code, with a shifted 2×2×2 k-mesh, a cutoff of 500 eV and the PAW files S_GW and Zn_GW. Its charge has a uniform background, and its forces no correction for that. Each run began with a rough one in PBEsol, from neutral atoms, whose mismatch in charge can set off a BRMIX warning there. The form and spin that it starts from were the lowest at this charge in HSE06, in a search of many sites, shapes and spins in our DFT code, in which this charge is stable for some Fermi levels. That leaves out states whose carrier spreads into the host's bands. Such a search misses a lower form in about 4% of cases. r²SCAN relaxed that start, and moved the light atom (S#1) by ±0.02 Å along three axes. The other force constants began as the perfect supercell's in r²SCAN, with guessed springs for new bonds. Those that a local mode needs were then calculated, by further moves along it, until at least 95% of it lay along calculated moves. That analysis is by our own code. To compare methods, r²SCAN, the screened hybrid HSE06 and the GGAs PBEsol and RPBE were each set to relax the defect in a cell of 64 sites with one k-point, and to move it there along the highest of those modes, up to three (only the highest of a degenerate set), allowing for a small change in their shape. All keep that one lattice. Each method's own would change its values. There is no dispersion term, spin–orbit coupling, temperature or zero-point expansion of the lattice.", "lab_check": "For modes of heavier atoms, r²SCAN passed a check against 45 measured lines in semiconductors, with none in an oxide. It found no mode for one. Its harmonic values of the rest were 2.0% off on average and 9% at worst, and its changes between defects in one host were 8% off, with the right sign in 269 of the 270 that were over 3%. HSE06 was about 2% off, and PBEsol and RPBE 3 to 4% too low. Over both H and heavier atoms, 45 isotope shifts were 4.6% off. Most of the measured lines were read in abstracts, reviews and tables, and no mode in a gap of the host's bands was among them.", "known_error": "No larger cell was tried in this host. In silicon, a cell of this size with this k-mesh mostly gave wavenumbers up to 3% lower than one of 216 sites, and another structure for H beside Pt or Ag. Harder PAW files at 950 eV changed 115 defects' modes by 0.5% on average and 7% at most. Moving every atom changed three defects' by at most 0.2%. A mode near a band's edge can count as local in one cell and not in another, and one can be missed if it's weakly localised, above all in a gap, or if it lies mostly on a displaced neighbour. Under 1,000 cm⁻¹ HSE06's values, which come from its forces, are now and then rough. ", "definitions": "A local mode here lies outside the perfect crystal's phonon bands (over 1% above their top, or in a gap and 2.5% clear of them), and has at least 30% of its kinetic energy on the light atoms and their neighbours. The defect's other atoms may have modes of their own, which are given apart, and only where they were calculated and lie over 2% above the bands. The point group is that of the atoms within about 3 Å of the defect, to 0.05 Å. Modes that it makes degenerate are given as one, at their mean, since the cell's shape and its k-points can split them, and can lower the point group too. Wavenumbers are harmonic unless they're called anharmonic, and are for each element's commonest isotope. Whether a mode shows in infrared absorption or Raman scattering isn't calculated. A light atom's force constants and own wavenumbers are with every other atom held, along its three principal axes, and aren't lines of a spectrum. Its quartiles are those of the wavenumbers among which its kinetic energy along that axis is shared once all atoms move. Inside the host's bands these are rough, since they rest mostly on the perfect crystal's force constants, and are no sharp lines. A small v is a vacancy.", "notes": ["In the search this charge was not stable in r²SCAN, so it may not occur in equilibrium.", "In the search r²SCAN preferred a somewhat different structure, so in r²SCAN this one may be metastable.", "In the search another spin lay within about 0.1 eV, so its spin is undecided.", "The calculated moves show that the defect has a further mode above the host's bands. It has no value here, as it lies mostly on other atoms, or wasn't calculated in full.", "HSE06 has no value for a mode that may mix strongly with others in that method, or that it found unstable."], "structure_in_r²SCAN": {"shape": "One S lies 0.99 Å from a 4-fold site of Zn, with 3 S at 1.98 to 2.37 Å. One S lies between the sites, with 2 S at 1.98 to 2.13 Å. A 4-fold site of S is empty, 2.94 Å from the S and 1.87 Å from the S. Those two atoms are 1.98 Å apart.", "point_group": "Cs", "atoms_Å": {"S#1": "0.000 0.000 0.000", "S#2": "0.039 -1.983 0.034", "S#3": "-1.461 0.561 -1.438", "Zn#4": "2.727 -0.932 -2.842", "Zn#5": "-2.869 -0.937 2.753"}, "largest_force_left_eV/Å": 0.005}, "electrons_in_r²SCAN": {"net_spin_μB": 0, "least_gap_within_one_spin_at_the_k_point_eV": 2.16, "energies_of_other_net_spins_above_it_unrelaxed_with_64_sites_and_one_k_point_eV": {"2 μB": 2.35}}, "top_of_the_host's_phonon_bands_in_r²SCAN": "352 cm⁻¹, from the force constants of a perfect cell of 216 sites. Those lack the long-range field of the longest longitudinal optical waves, which may lie higher, or in a gap. Without that field a gap among the optical bands can also close, and a mode in it then isn't listed.", "local_modes": [{"r²SCAN_wavenumber_cm⁻¹": 532, "degeneracy": 1, "lies": "51% above the host's phonon bands", "motion": "It mainly stretches S#2–S#1.", "shares_of_its_kinetic_energy": {"S#2": 0.49, "S#1": 0.49}, "moves_for_a_longest_of_1": {"S#1": "0.07 0.99 0.07", "S#2": "0.03 -1.00 0.03", "S#3": "-0.11 0.00 -0.11"}, "changes_of_bonds_with_those_moves": {"S#1–S#2": 1.99}, "direction_of_S#1's_move": "6° from a ⟨100⟩ direction", "isotopes_in_r²SCAN": [{"change": "³⁴S in place of ³²S at S#1", "wavenumber_cm⁻¹": 524, "shift_cm⁻¹": -7.7}, {"change": "³⁴S in place of ³²S at S#2", "wavenumber_cm⁻¹": 524, "shift_cm⁻¹": -7.8}], "by_method_with_64_sites_and_one_k_point_cm⁻¹": {"r²SCAN": 532, "HSE06": 539, "PBEsol": 520, "RPBE": 519}, "methods'_range_as_%_of_their_mean": 3.7}, {"r²SCAN_wavenumber_cm⁻¹": 419, "degeneracy": 1, "lies": "19% above the host's phonon bands", "motion": "It mainly stretches S#3–S#1.", "shares_of_its_kinetic_energy": {"S#1": 0.49, "S#3": 0.47}, "moves_for_a_longest_of_1": {"S#1": "0.70 -0.21 0.69", "S#2": "-0.09 0.04 -0.08", "S#3": "-0.69 0.13 -0.68"}, "changes_of_bonds_with_those_moves": {"S#1–S#2": -0.28, "S#1–S#3": 1.97}, "direction_of_S#1's_move": "12° from a ⟨110⟩ direction", "isotopes_in_r²SCAN": [{"change": "³⁴S in place of ³²S at S#1", "wavenumber_cm⁻¹": 413, "shift_cm⁻¹": -6.1}, {"change": "³⁴S in place of ³²S at S#3", "wavenumber_cm⁻¹": 413, "shift_cm⁻¹": -5.9}], "by_method_with_64_sites_and_one_k_point_cm⁻¹": {"r²SCAN": 417, "HSE06": 462, "PBEsol": 407, "RPBE": 399}, "methods'_range_as_%_of_their_mean": 14.9}, {"r²SCAN_wavenumber_cm⁻¹": 238, "degeneracy": 1, "lies": "in the gap between the host's phonon bands, from 219 to 274 cm⁻¹", "motion": "It's mostly a motion of other atoms, with under a tenth of its kinetic energy on S#1.", "shares_of_its_kinetic_energy": {"S#2": 0.36, "Zn#5": 0.1, "Zn#4": 0.1, "S#1": 0.07}, "moves_for_a_longest_of_1": {"S#1": "0.30 -0.01 -0.30", "S#2": "-0.75 -0.02 0.67", "S#3": "0.10 0.03 -0.08", "Zn#4": "0.22 0.23 -0.20", "Zn#5": "0.22 -0.23 -0.21"}, "isotopes_in_r²SCAN": [{"change": "³⁴S in place of ³²S at S#1", "wavenumber_cm⁻¹": 238, "shift_cm⁻¹": -0.4}, {"change": "³⁴S in place of ³²S at S#2", "wavenumber_cm⁻¹": 236, "shift_cm⁻¹": -2.5}], "by_method_with_64_sites_and_one_k_point_cm⁻¹": {"r²SCAN": 236, "PBEsol": 234, "RPBE": 238}, "methods'_range_as_%_of_their_mean": 1.4}], "modes_above_the_bands_on_the_defect's_other_atoms": [{"r²SCAN_wavenumber_cm⁻¹": 384, "atom_with_the_largest_share": "S (40%), 3.4 Å from the nearest light atom, with Zn at 2.28 Å, Zn at 2.31 Å, Zn at 2.32 Å and S at 2.37 Å"}, {"r²SCAN_wavenumber_cm⁻¹": 380, "atom_with_the_largest_share": "S (20%), 4.8 Å from the nearest light atom, with Zn at 2.24 Å, Zn at 2.33 Å, Zn at 2.34 Å and Zn at 2.36 Å"}, {"r²SCAN_wavenumber_cm⁻¹": 378, "atom_with_the_largest_share": "S (19%), 3.6 Å from the nearest light atom, with Zn at 2.24 Å, Zn at 2.32 Å, Zn at 2.35 Å and Zn at 2.36 Å"}, {"r²SCAN_wavenumber_cm⁻¹": 374, "atom_with_the_largest_share": "S (20%), 5.7 Å from the nearest light atom, with Zn at 2.26 Å, Zn at 2.33 Å, Zn at 2.33 Å and Zn at 2.36 Å"}, {"r²SCAN_wavenumber_cm⁻¹": 368, "atom_with_the_largest_share": "S (13%), 3.4 Å from the nearest light atom, with Zn at 2.28 Å, Zn at 2.32 Å, Zn at 2.32 Å and S at 2.34 Å"}, {"r²SCAN_wavenumber_cm⁻¹": 365, "atom_with_the_largest_share": "S (18%), 4.3 Å from the nearest light atom, with Zn at 2.24 Å, Zn at 2.32 Å, Zn at 2.34 Å and Zn at 2.35 Å"}], "light_atoms_in_r²SCAN": [{"atom": "S#1", "neighbours_Å": {"S#2": 1.984, "S#3": 2.125}, "angle_between_them_°": 107, "principal_axes": [{"axis": "-0.02 1.00 -0.01", "force_constant_eV/Å²": 18.0, "own_wavenumber_cm⁻¹": 391, "quartiles_cm⁻¹": [120, 420, 530]}, {"axis": "0.71 0.02 0.70", "force_constant_eV/Å²": 11.3, "own_wavenumber_cm⁻¹": 310, "quartiles_cm⁻¹": [120, 290, 420]}, {"axis": "0.70 0.00 -0.71", "force_constant_eV/Å²": 3.02, "own_wavenumber_cm⁻¹": 160, "quartiles_cm⁻¹": [80, 160, 200]}]}], "bonds_by_method_with_64_sites_and_one_k_point_Å": {"S#1–S#2": {"r²SCAN": 1.983, "HSE06": 1.987, "PBEsol": 1.991, "RPBE": 1.997}}, "host_crystal": {"primitive_cell_Å": ["2.6951 -2.6951 0.0000", "-2.6951 0.0000 -2.6951", "2.6951 2.6951 0.0000"], "supercell_matrices": {"64 sites": [[-2, 0, 2], [-2, 0, -2], [-2, -4, -2]]}}, "run_times": ["r²SCAN relaxation, force constants and local modes, in VASP, in the small cell, on a 2×2×2 k-mesh (64 atoms): 12,896 s on 32 vCPUs (AMD EPYC).", "r²SCAN relaxation and displacements, in VASP, in the small cell (64 atoms): 1,017 s on 16 vCPUs (Intel Xeon).", "HSE06 relaxation and displacements, in VASP, in the small cell (64 atoms): 2,726 s on 32 vCPUs (Intel Xeon).", "PBEsol relaxation and displacements, in VASP, in the small cell (64 atoms): 555 s on 16 vCPUs (Intel Xeon).", "RPBE relaxation and displacements, in VASP, in the small cell (64 atoms): 641 s on 16 vCPUs (AMD EPYC).", "r²SCAN single point at another spin, in VASP, in the small cell (64 atoms): 330 s on 16 vCPUs (AMD EPYC)."]}